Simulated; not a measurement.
{"formula": "Ba7Ta2Nb4O21", "space_group": "R-3m", "property": "Bader charges", "method": {"name": "r²SCAN, with Bader's analysis of the density", "program": "our DFT code", "known_error": "In our tests on over 100 crystals, our DFT code's and VASP's mean charges of an element differed by 0.01 e in the median, and by about 0.3 e at most, in perchlorates, where our DFT code's match a calculation with all the electrons."}, "notes": ["Sites are numbered by element in the order of the structure's list, and are given only where an element's atoms differ by 0.05 e or more.", "A Bader charge is not an oxidation state: in a salt it's usually smaller, and in an alloy it also counts how the atoms share the space.", "Our own script averages the atoms' charges, and gives any maximum of the density on a bond between two like atoms of a non-metal or metalloid to those atoms.", "Electrons between the atoms, as in an electride, count as an atom's unless the density has a maximum there.", "The values leave out spin–orbit coupling.", "The remaining notes are on the crystal's structure and ground state.", "Without a U, r²SCAN can turn an insulating oxide or halide with moments into a metal.", "r²SCAN can give a metal moments that are too large, or that the real one lacks, and can choose the wrong order."], "caution": "The crystal's structure or ground state is in some doubt; see the notes after the results.", "structure": {"cell": {"a": 5.805, "c": 49.665}, "sites": [["Ba", "3a", 0, 0, 0], ["Ba", "6c", 0, 0, 0.1498], ["Ba", "6c", 0, 0, 0.2355], ["Ba", "6c", 0, 0, 0.3819], ["Ta", "6c", 0, 0, 0.0722], ["Nb", "6c", 0, 0, 0.31], ["Nb", "6c", 0, 0, 0.4562], ["O", "9e", 0.5, 0, 0], ["O", "18h", 0.1634, 0.8366, 0.4731], ["O", "18h", 0.1644, 0.8356, 0.0931], ["O", "18h", 0.1642, 0.8358, 0.953]], "relaxed_in": "r²SCAN", "starting_structure": "a guess, made by putting other elements into another crystal's structure, and relaxing or resizing it with learned potentials"}, "values": {"mean_charges_e": {"Ba": 1.59, "Ta": 2.92, "Nb": 2.64, "O": -1.31}, "charges_of_unlike_sites_e": {"Ba1": 1.57, "Ba2": 1.63, "Ba3": 1.59, "Ba4": 1.58, "Nb1": 2.52, "Nb2": 2.75, "O1": -1.33, "O2": -1.23, "O3": -1.34, "O4": -1.36}, "mean_basin_volumes_Å3": {"Ba": 21.6, "Ta": 9.2, "Nb": 9.7, "O": 13.1}}, "ground_state": {"method": "r²SCAN", "program": "our DFT code", "energy_above_hull_meV_per_atom": 5, "magnetic_order": "ferromagnetic", "kind_of_order_is_decided_in_this_method": false}, "notes_on_the_results": {"notes": ["The remaining notes are on the crystal's structure and ground state.", "The magnetic order is undecided, since the lowest states are too close to rank with confidence.", "The ground state's Fermi level lies about 0.6 eV above a gap of about 2.6 eV, with 2 electrons between them for every 34 atoms."]}, "run_times": {"this_property": ["Our DFT code, r²SCAN single point with Bader charges (34 atoms, 242 k-points, spin-polarised): 83 s on 16 vCPUs (AMD EPYC)."]}}